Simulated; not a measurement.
{"property": "energy of slip along a plane", "host": "ZnO", "host_structure": "wurtzite", "slip": "slip by 1/3[-1 2 -1 0] on (1 0 -1 0)", "condition": "−2% of biaxial strain", "series": ["The slip by 1/3[-1 2 -1 0] on (1 0 -1 0) in wurtzite ZnO, by biaxial strain"], "definition": "It's the generalised stacking-fault energy: the excess over the perfect crystal, for each unit of area, as the crystal above a plane slips on that below. Its highest value is the unstable fault energy, and isn't a dislocation's Peierls barrier. On the straight path the atoms and the cell relax only along the normal. Its second half mirrors its first. No atom relaxes along the vector, and the plane keeps its smallest cell, so a lower route may exist. Where the plane has unlike gaps between its layers of atoms, the curve is for one of them, which the structure shows. The strain lies in the fault's plane, and the crystal is free along the normal.", "method": "r²SCAN, with plane waves and PAW, in a leaning periodic cell of 32 atoms with no vacuum, and one slip plane in its 23 Å. The learned potential PET-MAD mapped 121 shifts, up to 1.1 Å to either side of the straight path, in the unstrained neutral crystal. It found no route over 4% lower, and r²SCAN's top fell by under 2% when it was shaken and freed sideways. The plane waves faded out smoothly about a cutoff of 540 eV, with Gaussian smearing of 0.05 eV, and energies are taken to zero width. It was relaxed on 9×5×1 (generalised) k-points, and its energy is on 15×9×1 (generalised). The DFT code's search for lower electronic states ran on each final structure, and included magnetic ones. HSE06, PBEsol and LDA repeated the highest points as single points on r²SCAN's structures, at 510, 510 and 510 eV. The structures were scaled by 0.999 for PBEsol and 0.986 for LDA, which brings the pure host to that functional's own volume. HSE06 took the coarser mesh, and its energies add r²SCAN's change from that to the finer one. There is no spin–orbit coupling, and no vibration or temperature. Neighbours are listed out to 2.40 Å, or to 1.22 times the nearest one's distance if that is more.", "known_errors": "The energy of slip hasn't been checked against measurements. Cells half as long again moved six curves' tops by 0.3% on average. A search on a wider grid, with about four times the points, found no lower unbroken path for any of 20 curves drawn at random. The effect of strain or of carriers hasn't been checked against measurements.", "geometry_r2SCAN": {"vector_in_the_printed_cells_ang": [-3.171, 0.0, 0.0], "its_length_ang": 3.171, "gap_between_the_atomic_planes_ang": 1.86}, "straight_path": {"highest_energy_mJ_per_m2": {"r2SCAN": 976, "HSE06": 1044, "PBEsol": 935, "LDA": 984}, "agreement": "The methods agree on the sign. They span 109, or 11% of their mean size.", "its_share_of_the_vector": 0.5, "steepest_slope_r2SCAN_GPa": 10.38, "curve_r2SCAN": {"share_of_the_vector": [0.083, 0.167, 0.25, 0.333, 0.417, 0.5], "energy_mJ_per_m2": [39.5, 161, 365, 630, 874, 976], "restoring_stress_GPa": [3.01, 6.18, 9.17, 10.36, 7.26, 0.0], "expansion_along_the_normal_ang": [-0.01, -0.02, -0.03, -0.04, -0.02, -0.02], "gap_on_the_mesh_eV": [1.59, 1.57, 1.54, 1.49, 1.43, 1.4], "shortest_distance_across_the_plane_ang": ["Zn–O 1.97", "O–Zn 1.99", "Zn–O 2.03", "Zn–O 2.11", "O–Zn 2.24", "Zn–O 2.40"]}, "at_the_highest_point_r2SCAN": {"on_the_coarser_mesh_mJ_per_m2": 976, "nearest_inequivalent_atoms": [{"element": "Zn", "height_ang": -3.8, "neighbours_ang": "1 O at 1.948, 2 O at 1.964, 1 O at 1.970", "bader_charge_e": 1.29}, {"element": "O", "height_ang": -3.78, "neighbours_ang": "1 Zn at 1.953, 2 Zn at 1.965, 1 Zn at 1.970", "bader_charge_e": -1.29}, {"element": "O", "height_ang": -1.94, "neighbours_ang": "1 Zn at 1.948, 1 Zn at 1.970, 2 Zn at 1.994", "bader_charge_e": -1.28}, {"element": "Zn", "height_ang": -1.91, "neighbours_ang": "1 O at 1.953, 1 O at 1.970, 2 O at 2.012", "bader_charge_e": 1.27}, {"element": "Zn", "height_ang": -0.88, "neighbours_ang": "1 O at 1.971, 2 O at 1.994, 2 O at 2.402", "bader_charge_e": 1.3}, {"element": "O", "height_ang": -0.82, "neighbours_ang": "1 Zn at 1.971, 2 Zn at 2.012, 2 Zn at 2.402", "bader_charge_e": -1.29}], "cell_ang": [[3.171, 0.0, 0.0], [0.0, 5.107, 0.0], [-1.585, 0.0, 22.923]], "atoms_ang": ["O 0.000 3.160 0.935", "Zn 0.000 0.022 0.951", "Zn 1.585 2.576 1.932", "O 1.585 0.606 1.949", "O 1.585 3.160 3.802", "Zn 1.585 0.022 3.820", "Zn 0.000 2.576 4.799", "O 0.000 0.606 4.818", "O 0.000 3.160 6.666", "Zn 0.000 0.022 6.689", "Zn 1.585 2.576 7.667", "O 1.585 0.606 7.692", "O 1.585 3.160 9.526", "Zn 1.585 0.022 9.556", "Zn 0.000 2.576 10.585", "O 0.000 0.606 10.647", "O 1.585 3.160 12.292", "Zn 1.585 0.022 12.354", "Zn 0.000 2.576 13.384", "O 0.000 0.606 13.414", "O 0.000 3.160 15.247", "Zn 0.000 0.022 15.272", "Zn 1.585 2.576 16.250", "O 1.585 0.606 16.273", "O 1.585 3.160 18.121", "Zn 1.585 0.022 18.141", "Zn 0.000 2.576 19.120", "O 0.000 0.606 19.137", "O 0.000 3.160 20.991", "Zn 0.000 0.022 21.007", "Zn 1.585 2.576 21.988", "O 1.585 0.606 22.004"]}}, "perfect_crystal_r2SCAN": {"space_group": "P6_3mc (186)", "unstrained_cell_to_which_the_indices_refer": {"a_ang": 3.236, "b_ang": 3.236, "c_ang": 5.212, "alpha": 90.0, "beta": 90.0, "gamma": 120.0}, "bulk_modulus_at_fixed_shape_and_sites_GPa": 150, "unstrained_gap_eV": 1.26, "stress_xx_yy_zz_GPa_tension_positive": [-3.5, -3.8, 0.0], "atoms": [{"element": "O", "neighbours_ang": "3 Zn at 1.961, 1 Zn at 1.970", "bader_charge_e": -1.29}, {"element": "Zn", "neighbours_ang": "3 O at 1.961, 1 O at 1.970", "bader_charge_e": 1.29}]}, "run_times": ["r²SCAN relaxation of the perfect crystal, in the DFT code (4 atoms): 13 s on 8 vCPUs (AMD EPYC).", "a search of paths of slip on the learned potential PET-MAD (20 atoms): 27 s on 16 vCPUs (AMD EPYC).", "r²SCAN single points of the perfect crystal, in the DFT code (32 atoms): 373 s on 8 vCPUs (Intel Xeon).", "r²SCAN relaxations and single points along a slip, in the DFT code, 7 runs (32 atoms): 67 to 197 s each on 16 vCPUs (AMD EPYC, Intel Xeon, Intel Xeon 6975P-C, Intel Xeon Platinum 8488C).", "HSE06 single points on r²SCAN's structures, in the DFT code (32 atoms): 431 s on 16 vCPUs (Intel Xeon 6975P-C).", "PBEsol search for the perfect crystal's volume, in the DFT code (4 atoms): 4 s on 8 vCPUs (AMD EPYC).", "PBEsol single points on r²SCAN's structures, in the DFT code (32 atoms): 214 s on 16 vCPUs (Intel Xeon Platinum 8488C).", "LDA search for the perfect crystal's volume, in the DFT code (4 atoms): 6 s on 8 vCPUs (AMD EPYC).", "LDA single points on r²SCAN's structures, in the DFT code (32 atoms): 97 s on 16 vCPUs (Intel Xeon 6975P-C)."]}